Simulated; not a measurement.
{"material": "P-3m1 CaO₂H₂(0001) on C2/m BaBiO₃(20-1)", "family": "junctions of semiconductors and insulators", "design": {"substrate": "BaBiO3", "film": "CaO2H2", "fit": 1}, "method": "One abrupt interface between two stoichiometric slabs in vacuum, at 0 K, with the film strained to the substrate. Indices are on the axes of each space group's standard setting. Each crystal was relaxed beforehand in r²SCAN+rVV10 in VASP. The learned potential PET-MAD ranked its faces and endings, and with D3 chose the arrangement, and but for magnetic metals and some other magnets set the film's thinning and inner displacements and each slab's far face, which DFT holds as they are. r²SCAN+rVV10 in our DFT code (PAW, 480 eV, dipole correction) relaxed up to 6 Å on each side of the interface, and the same atoms of each slab alone, for up to three pairs of endings. The values are those of the pair with the highest work of separation less the cost of its two cuts, which is the potential's less what the bare slabs gain in DFT. Band edges are those of the unstrained bulk crystals in HSE06, plus any spin–orbit shift from r²SCAN in VASP, lined up by the atoms' potentials in each slab's middle, and followed to the interface along any field there.", "check_against_measurements": {"summary": "The valence offsets were compared with published measurements on 103 pairs, whatever face was measured, and the conduction offsets on 40, many of them derived from measured gaps. They were 0.91 and 0.93 eV off (root mean square). Half of the valence offsets were within 0.38 eV, but 19 missed by over 1 eV, and the worst by 3.9 eV. Sorted afterwards, those with a face that is said to be made neutral by a partly filled plane, or with a warning of a field, did no better than predicting no change, and those with a gap of over 6 eV were about 1.2 eV off. The work and the dipole are unchecked. About a fifth of the library was added after this comparison: most of its magnets, ordered alloys and semimetals, every crystal of over 24 atoms, and those with Pr, Nd or a noble gas.", "properties": {"valence offset": {"bar": "missed, with a mean error in a change of 0.92 eV, against a bar of 0.35 and 1.76 for predicting no change", "least_change_taken_as_resolved": "0.95 eV"}, "conduction offset": {"bar": "missed, with a mean error in a change of 0.70 eV, against a bar of 0.35 and 1.42 for predicting no change", "least_change_taken_as_resolved": "0.95 eV"}}}, "known_limit": "Our DFT code often warns that a k-mesh, which is shifted off Γ, lacks the crystal's symmetry. For 107 bulk crystals with that warning, the HSE06 gaps were within 0.1 eV of VASP's. Its effect on the slabs is untested.", "warnings": ["Spin–orbit coupling may close or invert BaBiO₃'s gap, which these edges don't allow for, so they may be out by a few tenths of an eV.", "Nothing tests how far the two crystals would react in time, or whether this interface could be grown. Other faces, endings or oxygen contents can give very different values."], "caution": "Some of these results are doubtful; see the notes after them.", "substrate": {"formula": "BaBiO3", "space_group": "C2/m", "lattice_lengths_A": [10.615, 6.133, 6.196], "face": "(20-1)", "cells_in_the_ending": 2, "outer_planes_before_relaxing": "Bi, Ba₂O₄ at 1.1 Å, O₂ at 1.7 Å, Bi₂ at 2.5 Å", "on_the_relaxed_bare_face": "each element's outermost atom lies at a depth of 0.0 Å for Bi, 0.7 Å for O and 1.1 Å for Ba", "hse06_gap_eV": 0.59, "r2scan_rvv10_gap_without_spin_orbit_coupling_eV": 0.24, "spin_orbit_coupling_included": true, "bare_ionisation_energy_eV": 3.77, "bare_electron_affinity_eV": 3.19}, "film": {"formula": "CaO2H2", "space_group": "P-3m1", "lattice_lengths_A": [3.573, 3.573, 4.729], "face": "(0001)", "cells_in_the_ending": 1, "outer_planes_before_relaxing": "H, O at 1.0 Å, Ca at 2.1 Å", "on_the_relaxed_bare_face": "each element's outermost atom lies at a depth of 0.0 Å for H, 1.0 Å for O and 2.1 Å for Ca", "note": "The lattice lengths are the unstrained crystal's, and the bare levels the strained film's.", "hse06_gap_eV": 6.14, "r2scan_rvv10_gap_without_spin_orbit_coupling_eV": 4.93, "spin_orbit_coupling_included": false, "bare_ionisation_energy_eV": 5.86, "bare_electron_affinity_eV": -0.29}, "fit": "6 cells of CaO₂H₂(0001) on 2 of BaBiO₃(20-1), with [1-100] along [1-12], in 65.5 Å² and 220 atoms; the film is strained by −0.4% and −0.9% in the plane and +0.6% along its normal", "values": {"valence_offset_eV": -3.04, "conduction_offset_eV": 2.52, "work_of_separation_J_per_m2": 0.67, "shortest_distance_across_A": 1.69, "interface_dipole_eV": -0.96, "alignment": "straddling (type I), with the lower conduction edge in BaBiO₃ and the higher valence edge in BaBiO₃"}, "standard_errors": {}, "definitions": {"valence_offset_eV": "The film's valence edge less the substrate's.", "conduction_offset_eV": "The film's conduction edge less the substrate's.", "work_of_separation_J_per_m2": "The energy to part the interface into two relaxed slabs, with the film still strained.", "shortest_distance_across_A": "The shortest distance between an atom of the substrate and one of the film.", "interface_dipole_eV": "How far joining raises the film's levels against the substrate's, from where a common vacuum level puts them."}, "search": ["the learned potential PET-MAD, with D3's dispersion, relaxed 32 placings of 2 pairs of endings, and has a work of separation of 0.71 J/m² for this one", "BaBiO₃(20-1) is made neutral by a partly filled outer plane, and ends, before relaxing and in 2 cells of its face, in Bi, Ba₂O₄ at 1.1 Å, O₂ at 1.7 Å, Bi₂ at 2.5 Å", "CaO₂H₂ ends, before relaxing and in one cell of its face, in H, O at 1.0 Å, Ca at 2.1 Å"], "other_endings": ["in the same DFT with BaBiO₃ ending in Bi, O₂ at 0.8 Å, Ba₂O₄ at 1.4 Å, Bi₂ at 2.5 Å, which ranks 0.10 J/m² behind: valence offset −3.00 eV, conduction offset +2.55 eV, dipole −1.18 eV and work of separation 0.58 J/m², with a bare ionisation energy of 4.04 eV for BaBiO₃ and H–O nearest across (its joined cell's furthest atom, of H, moved 0.83 Å)"], "bonding": "shortest distance across 1.69 Å (H–O, the film's atom first); contacts within 1.17 times their covalent radii and 0.7 Å of both atoms' shortest: O–Ba 6.1 per nm² at 3.01–3.19 Å", "structure": {"cell_A": [[-3.067, 5.337, 0.0], [-9.2, -5.337, 0.0], [0.0, 0.0, 57.6]], "symbols": "Bi O O O O Ba Ba O O Bi Bi O O Ba Ba O O O O Bi Bi O O O O Ba Ba O O Bi Bi O O Ba Ba O O O O Bi Bi O O O O Ba Ba O O Bi Bi O O Ba Ba O O O O Bi Bi O O O O Ba Ba O O Bi Bi O O Ba Ba O O O O Bi Bi O O O O Ba Ba O O Bi Bi O O Ba Ba O O O O Bi H O Ca O H H O Ca O H H O Ca O H H O Ca O H H O Ca O H H O Ca O H H O Ca O H H O Ca O H H O Ca O H H O Ca O H H O Ca O H H O Ca O H H O Ca O H H O Ca O H H O Ca O H H O Ca O H H O Ca O H H O Ca O H H O Ca O H H O Ca O H H O Ca O H H O Ca O H H O Ca O H H O Ca O H", "substrate_atoms": 100, "positions_from_the_learned_potential_A": [[-6.1, -3.35, 6.92], [-4.82, 0.88, 7.81], [-8.08, 0.56, 8.0], [-7.88, -4.11, 7.59], [-1.65, 1.18, 8.24], [-9.76, -1.73, 7.97], [-2.96, -1.12, 8.06], [-5.9, -1.84, 8.31], [-3.19, 3.9, 8.24], [-6.18, 0.28, 9.14], [-9.23, -4.98, 9.19], [-6.24, 2.25, 9.98], [-8.96, -3.11, 10.14], [-3.22, 2.1, 10.28], [-6.1, -3.31, 10.54], [-7.44, -0.43, 10.62], [-4.58, -0.28, 10.49], [-1.37, -0.37, 10.69], [-10.65, -0.36, 10.32], [-3.06, -1.48, 11.7], [-9.2, -1.55, 11.72], [-1.58, 2.6, 12.82], [-4.55, 2.6, 12.82], [-7.71, 2.6, 12.82], [-7.62, -2.74, 12.82], [-6.13, 0.28, 12.94], [-9.2, -5.05, 12.94], [-3.07, 0.06, 13.38], [-9.2, 0.06, 13.38], [-3.07, 2.02, 14.22], [-6.13, -3.32, 14.22], [-3.07, 3.97, 15.06], [-6.13, -1.37, 15.06], [-9.2, -1.59, 15.51], [-3.07, -1.59, 15.51], [-4.55, 1.43, 15.63], [-1.58, 1.43, 15.63], [-7.62, -3.91, 15.63], [-7.71, 1.43, 15.63], [-9.2, -5.13, 16.73], [-6.13, 0.2, 16.73], [-7.71, -1.03, 17.84], [-10.69, -1.03, 17.84], [-4.65, 4.31, 17.84], [-4.55, -1.03, 17.84], [-3.07, 2.0, 17.96], [-6.13, -3.34, 17.96], [-9.2, -3.57, 18.41], [-6.13, 1.77, 18.41], [-9.2, -1.61, 19.25], [-3.07, -1.61, 19.25], [-9.2, 0.35, 20.09], [-3.07, 0.35, 20.09], [-6.13, 0.12, 20.53], [-9.2, -5.22, 20.53], [-10.69, -2.19, 20.65], [-7.71, -2.19, 20.65], [-4.55, -2.19, 20.65], [-4.65, 3.14, 20.65], [-6.13, -3.42, 21.76], [-3.07, 1.91, 21.76], [-4.65, 0.69, 22.87], [-7.62, 0.69, 22.87], [-10.78, 0.69, 22.87], [-1.49, 0.69, 22.87], [-9.2, -1.63, 22.99], [-3.07, -1.63, 22.99], [-6.13, -1.85, 23.43], [-3.07, 3.48, 23.43], [-6.13, 0.1, 24.27], [-9.2, -5.24, 24.27], [-6.13, 2.06, 25.11], [-9.2, -3.28, 25.11], [-3.07, 1.83, 25.56], [-6.13, -3.5, 25.56], [-7.62, -0.48, 25.67], [-4.65, -0.48, 25.67], [-1.49, -0.48, 25.67], [-10.78, -0.48, 25.67], [-3.08, -1.7, 26.79], [-9.24, -1.72, 26.83], [-1.65, 2.45, 27.82], [-4.62, 2.51, 28.13], [-7.85, 2.32, 27.71], [-7.7, -2.79, 28.19], [-6.12, 0.12, 27.88], [-9.17, -5.31, 28.21], [-3.2, -0.07, 28.34], [-9.44, -0.11, 28.59], [-3.01, 1.78, 29.34], [-6.05, -3.48, 29.33], [-2.91, 3.59, 30.31], [-5.47, -1.48, 29.93], [-9.38, -1.96, 30.6], [-5.72, 3.68, 30.54], [-4.43, 1.16, 30.87], [-1.43, 0.95, 30.38], [-7.2, -3.62, 31.03], [-7.31, 1.18, 30.27], [-6.04, -0.1, 31.4], [-9.06, 1.65, 50.68], [-9.05, 1.64, 49.72], [-8.03, -3.69, 48.58], [-10.08, -0.14, 47.42], [-10.08, -0.13, 46.46], [-9.05, 1.65, 45.87], [-9.04, 1.65, 44.91], [-8.02, -3.69, 43.76], [-10.07, -0.13, 42.6], [-10.07, -0.13, 41.63], [-9.05, 1.65, 41.12], [-9.04, 1.65, 40.16], [-8.02, -3.69, 39.0], [-10.07, -0.13, 37.84], [-10.01, -0.21, 36.89], [-9.18, 1.57, 36.37], [-9.07, 1.61, 35.41], [-8.03, -3.75, 34.13], [-9.95, -0.21, 32.93], [-10.05, 0.4, 32.15], [-5.99, 3.43, 50.68], [-5.98, 3.42, 49.72], [-4.97, -1.91, 48.58], [-7.01, 1.64, 47.42], [-7.01, 1.65, 46.46], [-5.98, 3.43, 45.87], [-5.97, 3.43, 44.91], [-4.96, -1.91, 43.76], [-7.0, 1.65, 42.6], [-7.0, 1.65, 41.63], [-5.98, 3.43, 41.12], [-5.97, 3.43, 40.16], [-4.96, -1.91, 39.0], [-7.0, 1.65, 37.84], [-7.08, 1.67, 36.89], [-5.83, 3.39, 36.36], [-5.92, 3.46, 35.4], [-4.95, -1.88, 34.41], [-7.08, 1.77, 33.12], [-7.54, 1.83, 32.27], [-5.99, -0.13, 50.68], [-5.98, -0.14, 49.72], [-8.03, -0.14, 48.58], [-7.01, -1.92, 47.42], [-7.01, -1.91, 46.46], [-5.98, -0.13, 45.87], [-5.97, -0.13, 44.91], [-8.02, -0.13, 43.76], [-7.0, -1.91, 42.6], [-7.0, -1.91, 41.63], [-5.98, -0.13, 41.12], [-5.97, -0.13, 40.16], [-8.02, -0.13, 39.0], [-7.0, -1.91, 37.84], [-7.02, -1.9, 36.88], [-5.98, 0.04, 36.31], [-5.98, -0.03, 35.35], [-8.05, -0.15, 34.26], [-6.95, -1.97, 33.1], [-6.91, -2.55, 32.28], [-12.13, -0.13, 50.68], [-12.11, -0.14, 49.72], [-1.9, -0.14, 48.58], [-3.95, 3.42, 47.42], [-3.95, 3.43, 46.46], [-12.11, -0.13, 45.87], [-12.11, -0.13, 44.91], [-1.89, -0.13, 43.76], [-3.94, 3.43, 42.6], [-3.94, 3.43, 41.63], [-12.11, -0.13, 41.12], [-12.11, -0.13, 40.16], [-1.89, -0.13, 39.0], [-3.94, 3.43, 37.84], [-3.86, 3.51, 36.89], [-11.97, -0.1, 36.31], [-12.06, -0.16, 35.36], [-1.83, -0.1, 34.24], [-3.95, 3.51, 32.98], [-3.52, 3.5, 32.1], [-2.93, 1.65, 50.68], [-2.92, 1.64, 49.72], [-4.97, 1.64, 48.58], [-3.95, -0.14, 47.42], [-3.95, -0.13, 46.46], [-2.91, 1.65, 45.87], [-2.91, 1.65, 44.91], [-4.96, 1.65, 43.76], [-3.94, -0.13, 42.6], [-3.94, -0.13, 41.63], [-2.91, 1.65, 41.12], [-2.91, 1.65, 40.16], [-4.96, 1.65, 39.0], [-3.94, -0.13, 37.84], [-3.89, -0.14, 36.88], [-2.95, 1.73, 36.3], [-2.9, 1.69, 35.34], [-4.92, 1.74, 34.17], [-3.88, -0.18, 33.09], [-3.74, 0.4, 32.3], [-9.06, -1.91, 50.68], [-9.05, -1.92, 49.72], [-11.1, -1.91, 48.58], [-10.08, -3.69, 47.42], [-10.08, -3.69, 46.46], [-9.05, -1.91, 45.87], [-9.04, -1.91, 44.91], [-11.09, -1.91, 43.76], [-10.07, -3.69, 42.6], [-10.07, -3.69, 41.63], [-9.05, -1.91, 41.12], [-9.04, -1.91, 40.16], [-11.09, -1.91, 39.0], [-10.07, -3.69, 37.84], [-0.93, 1.6, 36.88], [-9.08, -2.06, 36.28], [-9.05, -1.96, 35.32], [-11.07, -1.91, 34.11], [-10.07, -3.68, 32.98], [-1.09, 1.3, 32.09]], "relaxed_positions_A": [[-6.1, -3.35, 6.92], [-4.82, 0.88, 7.81], [-8.08, 0.56, 8.0], [-7.88, -4.11, 7.59], [-1.65, 1.18, 8.24], [-9.76, -1.73, 7.97], [-2.96, -1.12, 8.06], [-5.9, -1.84, 8.31], [-3.19, 3.9, 8.24], [-6.18, 0.28, 9.14], [-9.23, -4.98, 9.19], [-6.24, 2.25, 9.98], [-8.96, -3.11, 10.14], [-3.22, 2.1, 10.28], [-6.1, -3.31, 10.54], [-7.44, -0.43, 10.62], [-4.58, -0.28, 10.49], [-1.37, -0.37, 10.69], [-10.65, -0.36, 10.32], [-3.06, -1.48, 11.7], [-9.2, -1.55, 11.72], [-1.58, 2.6, 12.82], [-4.55, 2.6, 12.82], [-7.71, 2.6, 12.82], [-7.62, -2.74, 12.82], [-6.13, 0.28, 12.94], [-9.2, -5.05, 12.94], [-3.07, 0.06, 13.38], [-9.2, 0.06, 13.38], [-3.07, 2.02, 14.22], [-6.13, -3.32, 14.22], [-3.07, 3.97, 15.06], [-6.13, -1.37, 15.06], [-9.2, -1.59, 15.51], [-3.07, -1.59, 15.51], [-4.55, 1.43, 15.63], [-1.58, 1.43, 15.63], [-7.62, -3.91, 15.63], [-7.71, 1.43, 15.63], [-9.2, -5.13, 16.73], [-6.13, 0.2, 16.73], [-7.71, -1.03, 17.84], [-10.69, -1.03, 17.84], [-4.65, 4.31, 17.84], [-4.55, -1.03, 17.84], [-3.07, 2.0, 17.96], [-6.13, -3.34, 17.96], [-9.2, -3.57, 18.41], [-6.13, 1.77, 18.41], [-9.2, -1.61, 19.25], [-3.07, -1.61, 19.25], [-9.2, 0.35, 20.09], [-3.07, 0.35, 20.09], [-6.13, 0.12, 20.53], [-9.2, -5.22, 20.53], [-10.69, -2.19, 20.65], [-7.71, -2.19, 20.65], [-4.55, -2.19, 20.65], [-4.65, 3.14, 20.65], [-6.13, -3.42, 21.76], [-3.07, 1.91, 21.76], [-4.65, 0.69, 22.87], [-7.62, 0.69, 22.87], [-10.78, 0.69, 22.87], [-1.49, 0.69, 22.87], [-9.2, -1.63, 22.99], [-3.07, -1.63, 22.99], [-6.13, -1.85, 23.43], [-3.07, 3.48, 23.43], [-6.13, 0.1, 24.27], [-9.2, -5.24, 24.27], [-6.13, 2.06, 25.11], [-9.2, -3.28, 25.11], [-3.07, 1.83, 25.56], [-6.13, -3.5, 25.56], [-7.62, -0.48, 25.67], [-4.65, -0.48, 25.67], [-1.49, -0.48, 25.67], [-10.78, -0.48, 25.67], [-3.08, -1.69, 26.78], [-9.23, -1.71, 26.82], [-1.64, 2.46, 27.82], [-4.61, 2.52, 28.12], [-7.84, 2.31, 27.7], [-7.7, -2.8, 28.18], [-6.11, 0.14, 27.87], [-9.17, -5.31, 28.18], [-3.2, -0.07, 28.33], [-9.44, -0.12, 28.59], [-3.01, 1.78, 29.33], [-6.05, -3.49, 29.32], [-2.92, 3.6, 30.3], [-5.48, -1.47, 29.92], [-9.38, -1.98, 30.58], [-5.73, 3.7, 30.53], [-4.44, 1.16, 30.86], [-1.43, 0.94, 30.37], [-7.19, -3.62, 31.02], [-7.29, 1.2, 30.26], [-6.04, -0.09, 31.39], [-9.06, 1.65, 50.67], [-9.04, 1.64, 49.72], [-8.03, -3.69, 48.57], [-10.07, -0.13, 47.41], [-10.07, -0.13, 46.45], [-9.04, 1.65, 45.87], [-9.04, 1.65, 44.91], [-8.02, -3.69, 43.75], [-10.06, -0.13, 42.6], [-10.06, -0.13, 41.63], [-9.04, 1.65, 41.12], [-9.04, 1.65, 40.15], [-8.02, -3.69, 39.0], [-10.06, -0.13, 37.84], [-10.0, -0.22, 36.88], [-9.18, 1.58, 36.37], [-9.07, 1.61, 35.42], [-8.03, -3.76, 34.13], [-9.95, -0.21, 32.94], [-10.06, 0.39, 32.16], [-5.99, 3.43, 50.67], [-5.98, 3.42, 49.72], [-4.96, -1.91, 48.57], [-7.01, 1.64, 47.41], [-7.01, 1.65, 46.45], [-5.97, 3.43, 45.87], [-5.97, 3.43, 44.91], [-4.95, -1.91, 43.75], [-7.0, 1.65, 42.6], [-7.0, 1.65, 41.63], [-5.97, 3.43, 41.12], [-5.97, 3.43, 40.15], [-4.95, -1.91, 39.0], [-7.0, 1.65, 37.84], [-7.09, 1.68, 36.88], [-5.84, 3.39, 36.36], [-5.93, 3.45, 35.4], [-4.96, -1.88, 34.39], [-7.07, 1.78, 33.11], [-7.53, 1.83, 32.26], [-5.99, -0.13, 50.67], [-5.98, -0.13, 49.72], [-8.03, -0.13, 48.57], [-7.01, -1.91, 47.41], [-7.01, -1.91, 46.45], [-5.97, -0.13, 45.87], [-5.97, -0.13, 44.91], [-8.02, -0.13, 43.75], [-7.0, -1.91, 42.6], [-7.0, -1.91, 41.63], [-5.97, -0.13, 41.12], [-5.97, -0.13, 40.15], [-8.02, -0.13, 39.0], [-7.0, -1.91, 37.84], [-7.02, -1.9, 36.88], [-5.98, 0.04, 36.31], [-5.98, -0.03, 35.35], [-8.05, -0.15, 34.26], [-6.97, -1.97, 33.12], [-6.92, -2.54, 32.29], [-12.12, -0.13, 50.67], [-12.11, -0.13, 49.72], [-1.9, -0.13, 48.57], [-3.94, 3.42, 47.41], [-3.94, 3.43, 46.45], [-12.11, -0.13, 45.87], [-12.1, -0.13, 44.91], [-1.88, -0.13, 43.75], [-3.93, 3.43, 42.6], [-3.93, 3.43, 41.63], [-12.11, -0.13, 41.12], [-12.1, -0.13, 40.15], [-1.88, -0.13, 39.0], [-3.93, 3.43, 37.84], [-3.86, 3.52, 36.88], [-11.96, -0.1, 36.32], [-12.06, -0.16, 35.37], [-1.84, -0.1, 34.24], [-3.95, 3.51, 32.99], [-3.52, 3.49, 32.11], [-2.92, 1.65, 50.67], [-2.91, 1.64, 49.72], [-4.96, 1.65, 48.57], [-3.94, -0.13, 47.41], [-3.94, -0.13, 46.45], [-2.91, 1.65, 45.87], [-2.9, 1.65, 44.91], [-4.95, 1.65, 43.75], [-3.93, -0.13, 42.6], [-3.93, -0.13, 41.63], [-2.91, 1.65, 41.12], [-2.9, 1.65, 40.15], [-4.95, 1.65, 39.0], [-3.93, -0.13, 37.84], [-3.88, -0.14, 36.88], [-2.96, 1.74, 36.3], [-2.9, 1.69, 35.34], [-4.92, 1.74, 34.17], [-3.87, -0.18, 33.09], [-3.74, 0.4, 32.31], [-9.06, -1.91, 50.67], [-9.04, -1.91, 49.72], [-11.09, -1.91, 48.57], [-10.07, -3.69, 47.41], [-10.07, -3.69, 46.45], [-9.04, -1.91, 45.87], [-9.04, -1.91, 44.91], [-11.08, -1.91, 43.75], [-10.06, -3.69, 42.6], [-10.06, -3.69, 41.63], [-9.04, -1.91, 41.12], [-9.04, -1.91, 40.15], [-11.08, -1.91, 39.0], [-10.06, -3.69, 37.84], [-0.93, 1.59, 36.88], [-9.1, -2.07, 36.29], [-9.05, -1.96, 35.33], [-11.07, -1.91, 34.11], [-10.08, -3.68, 33.0], [-1.09, 1.29, 32.1]], "largest_force_eV_per_A": 0.064}, "notes_on_the_results": {"warnings": ["BaBiO₃'s bare levels, and so the dipole, are those of its partly filled plane, and may be far from a real surface's. So may the line-up, where the crystals hardly bond."]}, "run_times": ["structure search with the learned potential PET-MAD and D3 (220 atoms): 741 s on 16 vCPUs (AMD EPYC).", "r²SCAN+rVV10 potentials and edges of a bulk crystal in our DFT code, 2 runs (5 to 10 atoms): 5 to 6 s each on 16 vCPUs (AMD EPYC, Intel Xeon).", "HSE06 band edges of a bulk crystal in our DFT code, 2 runs (5 to 10 atoms): 4 to 16 s each on 16 vCPUs (AMD EPYC).", "r²SCAN+rVV10 relaxation of a slab in our DFT code, 5 runs (100 to 220 atoms): 130 to 524 s each on 16 vCPUs (Intel Xeon).", "r²SCAN+rVV10 single point of a slab in our DFT code, 5 runs (100 to 220 atoms): 38 to 575 s each on 16 vCPUs (Intel Xeon)."]}